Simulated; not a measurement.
{"formula": "Ca2SiS8O28", "space_group": "P2_1/c", "property": "Bader charges", "method": {"name": "r²SCAN, with Bader's analysis of the density", "program": "our DFT code", "known_error": "In our tests on over 100 crystals, our DFT code's and VASP's mean charges of an element differed by 0.01 e in the median, and by about 0.3 e at most, in perchlorates, where our DFT code's match a calculation with all the electrons."}, "notes": ["Sites are numbered by element in the order of the structure's list, and are given only where an element's atoms differ by 0.05 e or more.", "A Bader charge is not an oxidation state: in a salt it's usually smaller, and in an alloy it also counts how the atoms share the space.", "Our own script averages the atoms' charges, and gives any maximum of the density on a bond between two like atoms of a non-metal or metalloid to those atoms.", "The remaining notes are on the crystal's structure and ground state.", "The gap in r²SCAN is typically 20 to 30% too narrow, by our tests."], "structure": {"cell": {"a": 6.843, "b": 12.55, "c": 13.236, "beta": 114.05}, "sites": [["Ca", "4e", 0.3667, 0.1294, 0.6597], ["Si", "2a", 0, 0, 0], ["S", "4e", 0.1382, 0.7195, 0.5968], ["S", "4e", 0.1766, 0.525, 0.8938], ["S", "4e", 0.2584, 0.0902, 0.2254], ["S", "4e", 0.2799, 0.1522, 0.94], ["O", "4e", 0.0495, 0.0452, 0.6579], ["O", "4e", 0.0415, 0.189, 0.8561], ["O", "4e", 0.0633, 0.6903, 0.0268], ["O", "4e", 0.0762, 0.0258, 0.1421], ["O", "4e", 0.142, 0.6221, 0.531], ["O", "4e", 0.1998, 0.0899, 0.3277], ["O", "4e", 0.2358, 0.0606, 1.0021], ["O", "4e", 0.2592, 0.0143, 0.5051], ["O", "4e", 0.2421, 0.1998, 0.1929], ["O", "4e", 0.3071, 0.6019, 0.8695], ["O", "4e", 0.3289, 0.7281, 0.6953], ["O", "4e", 0.3731, 0.1167, 0.8678], ["O", "4e", 0.3798, 0.2376, 0.0146], ["O", "4e", 0.4593, 0.0376, 0.2515]], "relaxed_in": "r²SCAN", "starting_structure": "a guess, made by putting other elements into another crystal's structure, and relaxing or resizing it with learned potentials"}, "values": {"mean_charges_e": {"Ca": 1.75, "Si": 3.37, "S": 4.01, "O": -1.39}, "charges_of_unlike_sites_e": {"S1": 4.0, "S2": 3.96, "S3": 4.07, "S4": 4.01, "O1": -1.39, "O2": -1.28, "O3": -1.37, "O4": -1.49, "O5": -1.48, "O6": -1.27, "O7": -1.48, "O8": -1.4, "O9": -1.4, "O10": -1.4, "O11": -1.38, "O12": -1.37, "O13": -1.38, "O14": -1.39}, "mean_basin_volumes_Å3": {"Ca": 12.1, "Si": 2.5, "S": 3.7, "O": 15.4}}, "ground_state": {"method": "r²SCAN", "program": "our DFT code", "energy_above_hull_meV_per_atom": 0, "magnetic_order": "none"}, "notes_on_the_results": {"notes": ["The basins leave out 6% of the cell, where the density is under 0.001 electrons per bohr³."]}, "run_times": {"this_property": ["Our DFT code, r²SCAN single point with Bader charges (78 atoms, 45 k-points): 70 s on 16 vCPUs (AMD EPYC)."]}}